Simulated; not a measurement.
{"series": "Adsorption of MoO2Cl2 on β-Ga₂O₃(010)", "what_changes": "how the surface is ended", "about": "These values are gathered from the members' own records, and the series may have further members that aren't given here. A pair of members is compared in the methods that have both. The methods disagree on it if two put it in opposite orders, each by more than any stated margin, and it's otherwise too close to tell if one is within that margin. Signs are counted likewise. A percentage is null where the mean size is within the margin. Agreement between methods doesn't show that they're right.", "quantities": [{"quantity": "adsorption energy, in eV", "methods_and_checks": ["Plane-wave PAW DFT, with one adsorbate in a periodic slab's cell. A learned potential proposed the poses, r²SCAN+rVV10 relaxed the best, and the other functionals took its lowest structure, which they relaxed again on metals and left as it was elsewhere, so another form may be lower in them. Each value is for the lowest structure found in which the adsorbate stays whole, counted from the clean slab and the free adsorbate, and is negative for binding. A member that reacted in every start, or in effect in its lowest structure, is missing. Reactions weren't searched for and no barrier was calculated, so a member with no remark on a lower product may be only metastable too. Members can also differ in their cell, as each one's coverage shows, and unlike surfaces in their slab's thickness and in how fully they're ended."], "members": [{"member": "bare β-Ga₂O₃(010)", "note": "0.7 per nm²; Mo bonded to the surface's O at 1.88 Å; counted from a metastable form of the clean slab; the search also met a lower product of a reaction, at -4.30 eV in r²SCAN+rVV10; its class is unchecked against measurements", "r²SCAN+rVV10": -3.33, "rev-vdW-DF2": -2.76, "RPBE-D3": -2.39, "HSE06-D3": -3.26, "ωB97M-V": -3.24}, {"member": "fluorinated β-Ga₂O₃(010), with 2.9 terminal F and 8.7 bridging F per nm²", "note": "0.7 per nm²; Mo bonded to the surface's F at 2.10 Å; counted from a metastable form of the clean slab; its class is unchecked against measurements", "r²SCAN+rVV10": -1.75, "rev-vdW-DF2": -1.29, "RPBE-D3": -0.97, "HSE06-D3": -1.61, "ωB97M-V": -1.62}, {"member": "hydroxylated β-Ga₂O₃(010), with 5.8 terminal OH and 5.8 bridging OH per nm²", "note": "0.7 per nm²; Mo bonded to the surface's O at 2.26 Å, hydrogen-bonded; counted from a metastable form of the clean slab; its class is unchecked against measurements", "r²SCAN+rVV10": -1.6, "rev-vdW-DF2": -1.29, "RPBE-D3": -1.26, "HSE06-D3": -1.7, "ωB97M-V": -1.71}], "agreement": {"margin": 0.05, "all methods": {"on_each_member's_sign": {"agree": 3, "disagree": 0}, "on_each_pair's_order": {"agree": 2, "disagree": 1}}, "rev-vdW-DF2 against r²SCAN+rVV10": {"on_each_member's_sign": {"agree": 3, "disagree": 0}, "on_each_pair's_order": {"agree": 2, "disagree": 0, "too_close_to_tell": 1}, "mean_difference": 0.447, "mean_absolute_difference_as_percent_of_the_mean_size": 20.1, "mean_absolute_difference_in_changes_between_members_as_percent_of_their_mean_size": 15.0}, "RPBE-D3 against r²SCAN+rVV10": {"on_each_member's_sign": {"agree": 3, "disagree": 0}, "on_each_pair's_order": {"agree": 2, "disagree": 1}, "mean_difference": 0.687, "mean_absolute_difference_as_percent_of_the_mean_size": 30.8, "mean_absolute_difference_in_changes_between_members_as_percent_of_their_mean_size": 34.7}, "HSE06-D3 against r²SCAN+rVV10": {"on_each_member's_sign": {"agree": 3, "disagree": 0}, "on_each_pair's_order": {"agree": 2, "disagree": 1}, "mean_difference": 0.0367, "mean_absolute_difference_as_percent_of_the_mean_size": 4.6, "mean_absolute_difference_in_changes_between_members_as_percent_of_their_mean_size": 13.9}, "ωB97M-V against r²SCAN+rVV10": {"on_each_member's_sign": {"agree": 3, "disagree": 0}, "on_each_pair's_order": {"agree": 2, "disagree": 1}, "mean_difference": 0.0367, "mean_absolute_difference_as_percent_of_the_mean_size": 4.9, "mean_absolute_difference_in_changes_between_members_as_percent_of_their_mean_size": 13.9}}}]}